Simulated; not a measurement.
{"formula": "FrAuH3", "space_group": "I4/mmm", "property": "band gap", "method": {"name": "HSE06, without phonons or spin–orbit coupling, but for the values that name the coupling", "program": "dft", "known_error": "In our tests on 150 semiconductors to which it gave 1 to 4 eV, HSE06 missed the measured gap by 0.3 eV on average, and was up to about 1 eV too narrow in ionic ones."}, "notes": ["HSE06's band edges were sought on its k-mesh, at points where the ground state's bands lie at or near their edges, and where its own levels pointed to a narrower gap. So a place that symmetry doesn't fix is usually taken from those bands, and is only rough.", "The change that spin–orbit coupling makes to the gap is from HSE06 made self-consistent with it.", "In our tests on 16 gaps under 4 eV, HSE06 with the coupling was 0.2 eV narrower than measured on average, and it can be 1 eV narrower in an ionic crystal.", "Coordinates of k are in the reciprocal axes of the conventional cell.", "The remaining notes are on the crystal's structure and ground state.", "Nearly all the compounds of Fr from which the hull is built are copies of like elements' compounds, so a missing competing phase is likelier than usual."], "structure": {"cell": {"a": 6.558, "c": 9.24}, "sites": [["Fr", "4d", 0, 0.5, 0.25], ["Au", "2a", 0, 0, 0], ["Au", "2b", 0, 0, 0.5], ["H", "4e", 0, 0, 0.1784], ["H", "8h", 0.3236, 0.3236, 0]], "relaxed_in": "r²SCAN", "starting_structure": "a guess, made by putting other elements into another crystal's structure, with its cell estimated from like compounds, by learned potentials and a fit to DFT's volumes"}, "values": {"band_gap_eV": 3.77, "gap_type": "indirect", "valence_top_at": "near k = (0.43, 0, 0.01)", "conduction_bottom_at": "near k = (0.26, 0.26, 0.49)", "least_direct_gap_eV": 4.0, "least_direct_gap_at": "near k = (0.44, 0, 0.01)", "band_gap_with_spin_orbit_eV": 3.7, "least_direct_gap_with_spin_orbit_eV": 3.91}, "ground_state": {"method": "r²SCAN", "program": "dft", "energy_above_hull_meV_per_atom": 0, "band_gap_eV": 3.28, "band_gap_with_spin_orbit_eV": 3.2, "magnetic_order": "none"}, "run_times": {"this_property": ["HSE06 single point with band energies, 2 runs (10 atoms): 11 s (3×3×3 k-mesh, bands at 6 k-points) and 13 s (16 k-points, bands at 3 k-points) on 16 vCPUs (Intel Xeon).", "HSE06+SOC single point with band energies (10 atoms, 16 k-points, bands at 3 k-points): 2.7 min on 32 vCPUs (AMD EPYC).", "Together these used 93 vCPU-minutes."]}}